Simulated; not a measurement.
{"formula": "KAc2TaO6", "space_group": "C2/m", "property": "band gap", "method": {"name": "HSE06, without phonons or spin–orbit coupling, but for the values that name the coupling", "program": "dft"}, "notes": ["The change that spin–orbit coupling makes to the gap is from HSE06 made self-consistent with it.", "Coordinates of k are in the reciprocal axes of the conventional cell."], "structure": {"cell": {"a": 13.072, "b": 5.936, "c": 9.115, "beta": 106.22}, "sites": [["K", "4i", 0.1145, 0, 0.486], ["Ac", "4i", 0.1302, 0, 0.9263], ["Ac", "4i", 0.4091, 0, 0.7869], ["Ta", "4i", 0.3402, 0, 0.2976], ["O", "4g", 0, 0.2534, 0], ["O", "4i", 0.3185, 0, 0.4883], ["O", "8j", 0.0512, 0.2747, 0.7018], ["O", "8j", 0.2397, 0.2253, 0.1728]], "relaxed_in": "r²SCAN", "starting_structure": "a guess, made by putting other elements into another crystal's structure, and relaxing or resizing it with learned potentials"}, "values": {"band_gap_eV": 5.25, "gap_type": "direct", "valence_top_at": "zone-boundary point k = (1, 0, −0.5)", "conduction_bottom_at": "zone-boundary point k = (1, 0, −0.5)", "least_direct_gap_eV": 5.25, "band_gap_with_spin_orbit_eV": 5.21, "gap_type_with_spin_orbit": "indirect, but nearly direct", "least_direct_gap_with_spin_orbit_eV": 5.22}, "ground_state": {"method": "r²SCAN", "program": "dft", "energy_above_hull_meV_per_atom": 0, "band_gap_eV": 4.24, "band_gap_with_spin_orbit_eV": 4.21, "magnetic_order": "none"}, "notes_on_the_results": {"notes": ["The conduction bands are as low at Γ, to within 0.01 eV."], "on_the_method": {"known_error": "In our tests on 35 oxides of early transition metals to which it gave over 4 eV, HSE06's gap was always wider than the measured one, mostly an edge of absorption, by 1.0 eV on average."}}, "run_times": {"this_property": ["HSE06 single point with band energies, 2 runs (20 atoms): 21 s (15 k-points, bands at 2 k-points) and 43 s (24 k-points, bands at 4 k-points) on 32 vCPUs (Intel Xeon).", "HSE06+SOC single point with band energies (20 atoms, 15 k-points, bands at 2 k-points): 18 min on 32 vCPUs (Intel Xeon).", "Together these used 10 vCPU-hours."]}}